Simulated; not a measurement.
{"formula": "Cs2NaVSe4", "space_group": "P2_1/m", "property": "effective masses", "method": {"name": "r²SCAN+rVV10 without spin–orbit coupling or phonons, as the bare bands' conductivity masses, averaged over each edge's carriers at 300 K", "program": "The DFT code and BoltzTraP2 26.3.1"}, "notes": ["A carrier's mass is the harmonic mean over directions.", "The distance to the next band is the least at one k-point, among the states within 0.1 eV of the edge.", "Coordinates of k are in the reciprocal axes of the conventional cell.", "The remaining notes are on the crystal's structure and ground state.", "The gap in r²SCAN+rVV10 is typically 20 to 30% too narrow, by our tests."], "caution": "Some of these results are doubtful; see the notes after them.", "structure": {"cell": {"a": 7.244, "b": 7.375, "c": 10.017, "beta": 89.72}, "sites": [["Cs", "2e", 0.1039, 0.25, 0.166], ["Cs", "2e", 0.6959, 0.25, 0.5131], ["Na", "2e", 0.5906, 0.25, 0.9665], ["V", "2e", 0.2193, 0.25, 0.7392], ["Se", "2e", 0.1951, 0.25, 0.515], ["Se", "2e", 0.9313, 0.25, 0.8287], ["Se", "4f", 0.3776, -0.0023, 0.8046]], "relaxed_in": "r²SCAN+rVV10", "starting_structure": "a guess, made by putting other elements into another crystal's structure, and relaxing or resizing it with learned potentials"}, "values": {"electron_mass_mₑ": 3.7, "electron_masses_by_direction_mₑ": {"along b": 2.7, "at 24° from a": 3.2, "at 11° from [10−1]": 8.0}, "electron_density_of_states_mass_mₑ": 6.1, "effective_density_of_conduction_states_at_300_K_per_cm3": 3.7e+20, "conduction_bottom_at": "zone-boundary point k = (0.5, 0.5, 0)", "distance_to_the_next_conduction_band_eV": 0.0, "hole_mass_mₑ": 1.2, "hole_masses_by_direction_mₑ": {"along b": 0.55, "at 23° from [101]": 2.5, "at 5° from [10−1]": 5.2}, "hole_density_of_states_mass_mₑ": 2.6, "effective_density_of_valence_states_at_300_K_per_cm3": 1e+20, "valence_top_at": "near k = (0.42, 0, −0.33)", "distance_to_the_next_valence_band_eV": 0.02}, "ground_state": {"method": "r²SCAN+rVV10", "program": "dft", "energy_above_hull_meV_per_atom": 0, "magnetic_order": "none"}, "notes_on_the_results": {"notes": ["Two bands meet at the conduction bottom, to within 5 meV.", "HSE06 puts the valence top at zone-boundary point k = (0.5, 0, 0.5), so the holes' masses may differ from these."], "on_the_method": {"known_error": "We have no test on bands as narrow as its electrons', whose masses depend strongly on the functional, and whose real carriers often hop as small polarons, while in our tests the holes' masses of nine semiconductors were 13% off HSE06's."}}, "run_times": {"this_property": ["r²SCAN+rVV10 single point with band energies, 6 runs (16 atoms, 24 k-points): from 11 s (bands at 33 k-points) to 47 s (bands at 320 k-points) on 16 vCPUs, summing to 3.2 min.", "r²SCAN+rVV10 single point with band energies (16 atoms, 24 k-points, bands at 1 k-point): 18 s on 4 vCPUs (Intel Xeon).", "BoltzTraP2, band interpolation and Boltzmann transport (16 atoms, 9 bands, 560 irreducible k-points): 15 s on 4 vCPUs (AMD EPYC).", "Together these used 54 vCPU-minutes."]}}